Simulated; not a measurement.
{"series": "Ordered monolayers: O–H* + R–Si(OH)₃ → O–Si(OH)₂R* + H₂O; hydroxylated α-Al₂O₃(0001), with 15.3 bridging OH per nm²; 2.56 molecules per nm²", "what_changes": "the tail", "about": "These values are gathered from the members' own records, and the series may have further members that aren't given here. A pair of members is compared in the methods that have both. The methods disagree on it if two put it in opposite orders, each by more than any stated margin, and it's otherwise too close to tell if one is within that margin. Signs are counted likewise. A percentage is null where the mean size is within the margin. Agreement between methods doesn't show that they're right.", "quantities": [{"quantity": "the energy of the equation, per molecule, in eV", "methods_and_checks": ["Plane-wave PAW DFT in VASP 6.6.1, at 0 K with no vibrations. rev-vdW-DF2 relaxed the structures, and r²SCAN+rVV10, optB88-vdW and BEEF-vdW are single points on those. These calculations missed our marks against measured monolayers, as their changes of work function are off by 69 to 87%, mostly too negative, and their energies are unchecked. A second, harder search of 55 random layers found a packing over 0.1 eV lower for 3 of them, by up to 0.3 eV (16%). It moved their changes of work function, which depend strongly on the packing, by about 0.14 eV (12%) on average, and by up to 1.6 eV."], "members": [{"member": "R = 1H,1H,2H,2H-perfluorohexyl", "rev-vdW-DF2": -0.74, "r²SCAN+rVV10": -0.87, "optB88-vdW": -1.08, "BEEF-vdW": -0.43}, {"member": "R = pentafluorophenyl", "rev-vdW-DF2": -0.58, "r²SCAN+rVV10": -0.66, "optB88-vdW": -0.85, "BEEF-vdW": -0.1}, {"member": "R = 1H,1H,2H,2H-perfluorodecyl", "rev-vdW-DF2": -1.0, "r²SCAN+rVV10": -1.27, "optB88-vdW": -1.62, "BEEF-vdW": -0.7}], "agreement": {"margin": 0.1, "all methods": {"on_each_member's_sign": {"agree": 2, "disagree": 0, "too_close_to_tell": 1}, "on_each_pair's_order": {"agree": 3, "disagree": 0}}, "r²SCAN+rVV10 against rev-vdW-DF2": {"on_each_member's_sign": {"agree": 3, "disagree": 0}, "on_each_pair's_order": {"agree": 3, "disagree": 0}, "mean_difference": -0.16, "mean_absolute_difference_as_percent_of_the_mean_size": 20.7, "mean_absolute_difference_in_changes_between_members_as_percent_of_their_mean_size": 45.2}, "optB88-vdW against rev-vdW-DF2": {"on_each_member's_sign": {"agree": 3, "disagree": 0}, "on_each_pair's_order": {"agree": 3, "disagree": 0}, "mean_difference": -0.41, "mean_absolute_difference_as_percent_of_the_mean_size": 53.0, "mean_absolute_difference_in_changes_between_members_as_percent_of_their_mean_size": 83.3}, "BEEF-vdW against rev-vdW-DF2": {"on_each_member's_sign": {"agree": 2, "disagree": 0, "too_close_to_tell": 1}, "on_each_pair's_order": {"agree": 3, "disagree": 0}, "mean_difference": 0.363, "mean_absolute_difference_as_percent_of_the_mean_size": 47.0, "mean_absolute_difference_in_changes_between_members_as_percent_of_their_mean_size": 42.9}}}, {"quantity": "the change of work function, in eV", "methods_and_checks": ["Plane-wave PAW DFT in VASP 6.6.1, at 0 K with no vibrations. rev-vdW-DF2 relaxed the structures, and r²SCAN+rVV10, optB88-vdW and BEEF-vdW are single points on those. These calculations missed our marks against measured monolayers, as their changes of work function are off by 69 to 87%, mostly too negative, and their energies are unchecked. A second, harder search of 55 random layers found a packing over 0.1 eV lower for 3 of them, by up to 0.3 eV (16%). It moved their changes of work function, which depend strongly on the packing, by about 0.14 eV (12%) on average, and by up to 1.6 eV."], "members": [{"member": "R = 1H,1H,2H,2H-perfluorohexyl", "rev-vdW-DF2": 0.86, "r²SCAN+rVV10": 0.91, "optB88-vdW": 0.86, "BEEF-vdW": 0.89}, {"member": "R = pentafluorophenyl", "rev-vdW-DF2": 2.11, "r²SCAN+rVV10": 2.16, "optB88-vdW": 2.13, "BEEF-vdW": 2.16}, {"member": "R = 1H,1H,2H,2H-perfluorodecyl", "rev-vdW-DF2": 0.49, "r²SCAN+rVV10": 0.54, "optB88-vdW": 0.49, "BEEF-vdW": 0.5}], "agreement": {"margin": 0.3, "all methods": {"on_each_member's_sign": {"agree": 3, "disagree": 0}, "on_each_pair's_order": {"agree": 3, "disagree": 0}}, "r²SCAN+rVV10 against rev-vdW-DF2": {"on_each_member's_sign": {"agree": 3, "disagree": 0}, "on_each_pair's_order": {"agree": 3, "disagree": 0}, "mean_difference": 0.05, "mean_absolute_difference_as_percent_of_the_mean_size": 4.3, "mean_absolute_difference_in_changes_between_members_as_percent_of_their_mean_size": 0.0}, "optB88-vdW against rev-vdW-DF2": {"on_each_member's_sign": {"agree": 3, "disagree": 0}, "on_each_pair's_order": {"agree": 3, "disagree": 0}, "mean_difference": 0.00667, "mean_absolute_difference_as_percent_of_the_mean_size": 0.6, "mean_absolute_difference_in_changes_between_members_as_percent_of_their_mean_size": 1.2}, "BEEF-vdW against rev-vdW-DF2": {"on_each_member's_sign": {"agree": 3, "disagree": 0}, "on_each_pair's_order": {"agree": 3, "disagree": 0}, "mean_difference": 0.03, "mean_absolute_difference_as_percent_of_the_mean_size": 2.6, "mean_absolute_difference_in_changes_between_members_as_percent_of_their_mean_size": 2.5}}}]}